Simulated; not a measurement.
{"formula": "VSe4", "space_group": "C2/c", "property": "magnetic ground state among collinear orders", "method": {"name": "r²SCAN+rVV10", "program": "dft", "known_error": "On insulators without a U in our tests, it told rightly whether a magnet has a net moment or is an antiferromagnet in 124 of 135, missed measured ordered moments by 0.4 μB on average, and gave an order to 9 of 22 that really have none. Its competing phases and elements may have used one too. Put on one zero, their energies agreed within 0.13 meV per atom in nine of ten, but about one magnetic run in fifty ended in another state."}, "notes": ["The moments are spins alone, and a site's is that within a sphere whose radius is about 0.4 of its atom's shortest bond.", "Without a U, the gap in r²SCAN+rVV10 of a compound with moments on an open d shell can be several times too narrow."], "caution": "Some of these results are doubtful; see the notes after them.", "values": {"magnetic_order": "antiferromagnetic", "kind_of_order_is_decided_in_this_method": true, "net_moment_μB_per_formula_unit": 0.0, "site_moments_μB": {"V": [1.18, -1.18]}, "list_of_orders": [{"order": "the ground state's order (spins opposed in all of the V–V pairs at 3.21 Å, all at 3.23 Å, none at 6.44 Å and all at 6.48 Å)", "energy_meV_per_magnetic_atom": -122}, {"order": "spins opposed in all of the V–V pairs at 3.21 Å, all at 3.23 Å, none at 6.44 Å and none at 6.48 Å", "energy_meV_per_magnetic_atom": -120}, {"order": "spins opposed in all of the V–V pairs at 3.21 Å, none at 3.23 Å, all at 6.44 Å and all at 6.48 Å", "energy_meV_per_magnetic_atom": -73}, {"order": "spins opposed in none of the V–V pairs at 3.21 Å, all at 3.23 Å, all at 6.44 Å and none at 6.48 Å", "energy_meV_per_magnetic_atom": -68}, {"order": "parallel spins", "energy_meV_per_magnetic_atom": 0}]}, "structure": {"cell": {"a": 13.448, "b": 10.898, "c": 7.103, "beta": 109.99}, "sites": [["V", "8f", 0.1254, 0.2486, 0.3754], ["Se", "8f", 0.0182, 0.3542, 0.0296], ["Se", "8f", 0.0331, 0.1429, 0.0436], ["Se", "8f", 0.2202, 0.2096, 0.7511], ["Se", "8f", 0.2477, 0.0648, 0.5379]], "relaxed_in": "r²SCAN+rVV10", "starting_structure": "a guess, made by putting other elements into another crystal's structure, and relaxing or resizing it with learned potentials"}, "ground_state": {"method": "r²SCAN+rVV10", "program": "dft", "energy_above_hull_meV_per_atom": 5}, "notes_on_the_results": {"notes": ["By their coarse meshes of k-points, the list's energies can be several meV off.", "Spins are opposed in all of the V–V pairs at 3.21 Å and in all at 3.23 Å. The spins form alternating (210) layers, 2.7 Å apart.", "This is the lowest state found from 22 collinear starts. The list's distances and energies, per V, are from rougher runs with fewer k-points, on one structure close to the final one. With the two compared states relaxed and with the full k-points, this state lies 110 meV per V below parallel spins. The list leaves out further states, from −65 up."]}}